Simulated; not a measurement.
{"formula": "Ca4GeSb", "space_group": "P4/mmm", "property": "Bader charges", "method": {"name": "r²SCAN, with Bader's analysis of the density", "program": "our DFT code", "known_error": "In our tests on over 100 crystals, our DFT code's and VASP's mean charges of an element differed by 0.01 e in the median, and by about 0.3 e at most, in perchlorates, where our DFT code's match a calculation with all the electrons."}, "notes": ["A Bader charge is not an oxidation state: in a salt it's usually smaller, and in an alloy it also counts how the atoms share the space.", "Our own script averages the atoms' charges, and gives any maximum of the density on a bond between two like atoms of a non-metal or metalloid to those atoms.", "Electrons between the atoms, as in an electride, count as an atom's unless the density has a maximum there.", "The values leave out spin–orbit coupling."], "values": {"mean_charges_e": {"Ca": 1.32, "Ge": -2.89, "Sb": -2.38}, "mean_basin_volumes_Å3": {"Ca": 17.3, "Ge": 59.9, "Sb": 63.2}}, "structure": {"cell": {"a": 5.128, "c": 7.316}, "sites": [["Ca", "4i", 0, 0.5, 0.2332], ["Ge", "1a", 0, 0, 0], ["Sb", "1d", 0.5, 0.5, 0.5]], "relaxed_in": "r²SCAN", "starting_structure": "a guess, made by putting other elements into a known structure and scaling its cell"}, "ground_state": {"method": "r²SCAN", "program": "our DFT code", "energy_above_hull_meV_per_atom": 28, "magnetic_order": "none"}, "run_times": {"this_property": ["Our DFT code, r²SCAN single point with Bader charges (6 atoms, 490 k-points): 14 s on 4 vCPUs (AMD EPYC)."]}}